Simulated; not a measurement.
{"formula": "LaIn", "space_group": "Cmcm", "property": "Bader charges", "method": {"name": "r²SCAN, with Bader's analysis of the density", "program": "our DFT code", "known_error": "In our tests on over 100 crystals, our DFT code's and VASP's mean charges of an element differed by 0.01 e in the median, and by about 0.3 e at most, in perchlorates, where our DFT code's match a calculation with all the electrons."}, "notes": ["A Bader charge is not an oxidation state: in a salt it's usually smaller, and in an alloy it also counts how the atoms share the space.", "Our own script averages the atoms' charges, and gives any maximum of the density on a bond between two like atoms of a non-metal or metalloid to those atoms.", "Electrons between the atoms, as in an electride, count as an atom's unless the density has a maximum there."], "caution": "The crystal's structure or ground state is in some doubt; see the notes after the results.", "structure": {"cell": {"a": 4.861, "b": 11.966, "c": 4.582}, "sites": [["La", "4c", 0, 0.1353, 0.25], ["In", "4c", 0, 0.4223, 0.25]], "relaxed_in": "r²SCAN", "starting_structure": "a guess, made by putting other elements into another crystal's structure, and relaxing or resizing it with learned potentials"}, "values": {"mean_charges_e": {"La": 1.34, "In": -1.34}, "mean_basin_volumes_Å3": {"La": 28.2, "In": 38.5}}, "ground_state": {"method": "r²SCAN", "program": "our DFT code", "energy_above_hull_meV_per_atom": 23, "magnetic_order": "none"}, "notes_on_the_results": {"notes": ["The remaining notes are on the crystal's structure and ground state.", "The crystal lies 23 meV per atom above another structure of this formula, one from our own calculations in space group I4/mmm."]}, "run_times": {"this_property": ["Our DFT code, r²SCAN single point with Bader charges (4 atoms, 1,600 k-points): 45 s on 4 vCPUs (Intel Xeon)."]}}